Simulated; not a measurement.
{"property": "local vibrational modes of a defect", "host": "monoclinic HfO₂", "formula": "HfO2", "defect": "an interstitial O paired with an interstitial O", "symbol": "O_i–O_i", "charge": "-2", "space_group_of_the_host": "P2_1/c", "series": ["Local modes of an interstitial O paired with another defect, in monoclinic HfO₂", "Local modes of O_i–O_i in monoclinic HfO₂, by charge", "Local modes of O_i–O_i(-2) across hosts"], "method": "Every value is calculated by DFT, and not measured, in the plane-wave PAW program VASP 6.6.1, and is in the meta-GGA r²SCAN unless it's under another method's name. The cell has 96 sites, on the lattice of r²SCAN in our DFT code, with one mean-value k-point, a cutoff of 500 eV and the PAW files Hf_sv_GW and O_GW_new. Its charge has a uniform background, and its forces no correction for that. Each run began with a rough one in PBEsol, from neutral atoms, whose mismatch in charge can set off a BRMIX warning there. The form and spin that it starts from were the lowest at this charge in HSE06, in a search of many sites, shapes and spins in our DFT code, on an earlier build, in which this charge is stable for some Fermi levels. That leaves out states whose carrier spreads into the host's bands. Such a search misses a lower form in about 4% of cases. r²SCAN relaxed that start, and moved each light atom (O#2 and O#1) by ±0.02 Å along three axes. The other force constants began as the perfect supercell's in r²SCAN, with guessed springs for new bonds. Those that a local mode needs were then calculated, by further moves along it, until at least 95% of it lay along calculated moves. That analysis is by our own code. To compare methods, the screened hybrid HSE06 and the GGAs PBEsol and RPBE were each set to relax the defect in that cell, and to move it there along the highest of those modes, up to three (only the highest of a degenerate set), allowing for a small change in their shape. All keep that one lattice. Each method's own would change its values. There is no dispersion term, spin–orbit coupling, temperature or zero-point expansion of the lattice.", "lab_check": "For modes of heavier atoms, r²SCAN passed a check against 45 measured lines in semiconductors, with none in an oxide. It found no mode for one. Its harmonic values of the rest were 2.0% off on average and 9% at worst, and its changes between defects in one host were 8% off, with the right sign in 269 of the 270 that were over 3%. HSE06 was about 2% off, and PBEsol and RPBE 3 to 4% too low. Over both H and heavier atoms, 45 isotope shifts were 4.6% off. Most of the measured lines were read in abstracts, reviews and tables, and no mode in a gap of the host's bands was among them.", "known_error": "In 95 defects in oxides, nitrides and other crystals with wide gaps, a cell of about twice this size changed local modes by 0.5% on average and 2.6% at most, but for one that relaxed otherwise. A 2×2×2 k-mesh changed those of about 120 defects by 0.2% on average and 3% at most. Harder PAW files at 950 eV changed 115 defects' modes by 0.5% on average and 7% at most. Moving every atom changed three defects' by at most 0.2%. A mode near a band's edge can count as local in one cell and not in another, and one can be missed if it's weakly localised, above all in a gap, or if it lies mostly on a displaced neighbour. Under 1,000 cm⁻¹ HSE06's values, which come from its forces, are now and then rough. ", "definitions": "A local mode here lies outside the perfect crystal's phonon bands (over 1% above their top, or in a gap and 2.5% clear of them), and has at least 30% of its kinetic energy on the light atoms and their neighbours. The defect's other atoms may have modes of their own, which are given apart, and only where they were calculated and lie over 2% above the bands. The point group is that of the atoms within about 3 Å of the defect, to 0.05 Å. Modes that it makes degenerate are given as one, at their mean, since the cell's shape and its k-points can split them, and can lower the point group too. Wavenumbers are harmonic unless they're called anharmonic, and are for each element's commonest isotope. Whether a mode shows in infrared absorption or Raman scattering isn't calculated. A light atom's force constants and own wavenumbers are with every other atom held, along its three principal axes, and aren't lines of a spectrum. Its quartiles are those of the wavenumbers among which its kinetic energy along that axis is shared once all atoms move. Inside the host's bands these are rough, since they rest mostly on the perfect crystal's force constants, and are no sharp lines. A small v is a vacancy.", "structure_in_r²SCAN": {"shape": "One O lies between the sites, with 1 O at 1.44 Å and 3 Hf at 2.06 to 2.72 Å. One O lies between the sites, with 1 O at 1.44 Å and 4 Hf at 2.08 to 2.72 Å. Those two atoms are 1.44 Å apart.", "point_group": "C1", "atoms_Å": {"O#1": "0.000 0.000 0.000", "O#2": "1.339 0.366 0.378", "Hf#3": "-0.917 -0.082 1.838", "Hf#4": "2.375 -0.392 -1.256", "Hf#5": "-0.454 1.996 -0.719", "Hf#6": "1.857 2.443 1.395", "O#7": "0.936 0.979 -1.931", "O#8": "-0.125 1.882 1.504"}, "largest_force_left_eV/Å": 0.009}, "electrons_in_r²SCAN": {"net_spin_μB": 0, "least_gap_within_one_spin_at_the_k_point_eV": 4.34, "energies_of_other_net_spins_above_it_unrelaxed_eV": {"2 μB": 4.49}}, "top_of_the_host's_phonon_bands_in_r²SCAN": "820 cm⁻¹, from the force constants of a perfect cell of 144 sites. Those lack the long-range field of the longest longitudinal optical waves, which may lie higher, or in a gap. Without that field a gap among the optical bands can also close, and a mode in it then isn't listed.", "local_modes": [{"r²SCAN_wavenumber_cm⁻¹": 949, "degeneracy": 1, "lies": "16% above the host's phonon bands", "motion": "It mainly stretches O#2–O#1.", "shares_of_its_kinetic_energy": {"O#1": 0.5, "O#2": 0.47}, "moves_for_a_longest_of_1": {"O#1": "-0.97 -0.24 -0.06", "O#2": "0.94 0.18 0.14"}, "changes_of_bonds_with_those_moves": {"O#1–O#2": 1.94, "O#2–Hf#4": -0.3, "O#2–Hf#6": -0.43, "O#2–Hf#5": 0.58, "O#2–Hf#3": 0.73, "O#1–Hf#3": -0.4, "O#1–Hf#4": 0.78}, "isotopes_in_r²SCAN": [{"change": "¹⁸O in place of ¹⁶O at O#2 and O#1", "wavenumber_cm⁻¹": 896, "shift_cm⁻¹": -52.8}], "by_method_cm⁻¹": {"r²SCAN": 949, "HSE06": 1049, "PBEsol": 924, "RPBE": 911}, "methods'_range_as_%_of_their_mean": 14.4}], "light_atoms_in_r²SCAN": [{"atom": "O#2", "neighbours_Å": {"O#1": 1.439, "Hf#4": 2.078, "Hf#6": 2.37, "Hf#5": 2.661, "Hf#3": 2.724}, "principal_axes": [{"axis": "-1.00 -0.09 0.04", "force_constant_eV/Å²": 31.2, "own_wavenumber_cm⁻¹": 729, "quartiles_cm⁻¹": [330, 690, 950]}, {"axis": "-0.01 0.49 0.87", "force_constant_eV/Å²": 20.8, "own_wavenumber_cm⁻¹": 594, "quartiles_cm⁻¹": [410, 640, 660]}, {"axis": "-0.10 0.87 -0.49", "force_constant_eV/Å²": 8.18, "own_wavenumber_cm⁻¹": 373, "quartiles_cm⁻¹": [250, 350, 420]}]}, {"atom": "O#1", "neighbours_Å": {"O#2": 1.439, "Hf#3": 2.055, "Hf#5": 2.17, "Hf#4": 2.715}, "principal_axes": [{"axis": "-0.94 -0.24 0.24", "force_constant_eV/Å²": 33.2, "own_wavenumber_cm⁻¹": 751, "quartiles_cm⁻¹": [490, 750, 950]}, {"axis": "0.21 0.13 0.97", "force_constant_eV/Å²": 20.6, "own_wavenumber_cm⁻¹": 592, "quartiles_cm⁻¹": [320, 650, 690]}, {"axis": "-0.26 0.96 -0.07", "force_constant_eV/Å²": 13.6, "own_wavenumber_cm⁻¹": 481, "quartiles_cm⁻¹": [430, 490, 530]}]}], "bonds_by_method_Å": {"O#1–O#2": {"r²SCAN": 1.439, "HSE06": 1.41, "PBEsol": 1.435, "RPBE": 1.45}}, "host_crystal": {"primitive_cell_Å": ["5.1136 0.0000 -0.0068", "0.0000 5.1816 0.0000", "-0.8647 0.0000 5.2237"], "supercell_matrices": {"96 sites": [[0, 0, -2], [2, 0, 1], [-1, -2, 0]]}}, "run_times": ["r²SCAN relaxation, force constants and local modes, in VASP, in the small cell (98 atoms): 2,382 s on 32 vCPUs (AMD EPYC).", "HSE06 relaxation and displacements, in VASP, in the small cell (98 atoms): 3,781 s on 32 vCPUs (AMD EPYC).", "PBEsol relaxation and displacements, in VASP, in the small cell (98 atoms): 911 s on 16 vCPUs (AMD EPYC).", "RPBE relaxation and displacements, in VASP, in the small cell (98 atoms): 1,283 s on 16 vCPUs (Intel Xeon).", "r²SCAN single point at another spin, in VASP, in the small cell (98 atoms): 233 s on 32 vCPUs (Intel Xeon)."]}